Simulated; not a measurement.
{"formula": "Fr6RaCl8", "space_group": "Fm-3m", "property": "orbital make-up of the electronic states", "method": {"name": "r²SCAN+rVV10, with Löwdin's projections of the states", "program": "our DFT code", "known_error": "In our tests on 61 crystals, our DFT code and VASP agreed within 0.05 eV on a centre and 1 point on a share nine times in ten, but another choice of orbitals often changes a share by 10 to 60% of itself, and typically moves a centre by 0.1 eV, or by 0.3 for an early metal's d and 0.7 for a metal's p."}, "notes": ["Our DFT code projects the states on free atoms' orbitals, made orthogonal by Löwdin's method, and our own script averages over energy, so counts and shares are approximate.", "A shell's centre is the mean energy of the middle 80% of its filled states, over all its element's atoms, and its marks are the means around their 10% and 90% points. Its count includes its share of the bonds, so a formally empty shell has one too.", "Energies are from the valence-band top, and states are counted down to −17 eV. A shell may have gaps between its marks, so its centre is a mean and needn't be a level. Weight in a distant band can pull a mark far out, and the centre too.", "The shares of the highest filled and the lowest empty state are means over any states that are degenerate with them. Those within 0.3 eV can differ, since a flatter band nearby can outweigh that state.", "The empty d shell of Ra is projected on for the shares, and not for the counts.", "The d shell of Ra is wide enough to take in part of the neighbours' states, so its weight in the filled states can be too high.", "The values leave out spin–orbit coupling.", "The remaining notes are on the crystal's structure and ground state.", "Nearly all the compounds of Fr and Ra from which the hull is built are copies of like elements' compounds, so a missing competing phase is likelier than usual.", "The gap of a halide in r²SCAN+rVV10 is typically 25 to 35% too narrow, by our tests.", "With spin–orbit coupling a gap in r²SCAN+rVV10 is usually too narrow, so it needn't be nearer the real one than the gap without."], "caution": "Some of these results are doubtful; see the notes after them.", "structure": {"cell": {"a": 14.131}, "sites": [["Fr", "24d", 0, 0.25, 0.25], ["Ra", "4a", 0, 0, 0], ["Cl", "8c", 0.25, 0.25, 0.25], ["Cl", "24e", 0.2218, 0, 0]], "relaxed_in": "r²SCAN+rVV10", "starting_structure": "a guess, made by putting other elements into another crystal's structure, with its cell estimated from like compounds, by learned potentials and a fit to DFT's volumes"}, "values": {"filled_shells": {"Cl 3p": {"electrons_per_atom": 5.8, "centre_eV": -0.44, "lower_mark_eV": -1.0, "upper_mark_eV": -0.2}}, "shares_within_0.3_eV_of_the_valence_band_top_percent": {"Cl 3p": 94, "the rest": 6}, "shares_within_0.3_eV_of_the_conduction_band_bottom_percent": {"Cl 3p": 1, "the rest": 99}, "shares_of_the_highest_filled_state_percent": {"Cl 3p": 92, "the rest": 8}, "shares_of_the_lowest_empty_state_percent": {"the rest": 100}}, "ground_state": {"method": "r²SCAN+rVV10", "program": "our DFT code", "energy_above_hull_meV_per_atom": 77, "magnetic_order": "none"}, "notes_on_the_results": {"notes": ["The rest of the states lies in shells that aren't named, such as most elements' outer s, or in no orbital, as between the atoms. At the conduction-band bottom it is so large that the named shells are a poor description. Most metals' empty p shells aren't projected on, so their neighbours' counts and shares take in part of that weight."]}, "run_times": {"this_property": ["Our DFT code, r²SCAN+rVV10 single point with density of states, 2 runs (15 atoms, 3×3×3 k-mesh, 7×7×7 k-mesh for the density of states): 29 to 45 s each on 16 vCPUs (Intel Xeon).", "Of these, the runs added for the analysis of the shells (methods run: r²SCAN+rVV10) used 7.7 vCPU-minutes.", "Of these, the runs added for the analysis of the band edges (methods run: r²SCAN+rVV10) used 12 vCPU-minutes.", "A calculation may also rest on runs that weren't added for it."]}}